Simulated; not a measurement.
{"formula": "RaUSi2O8", "space_group": "Cmcm", "property": "orbital make-up of the electronic states", "method": {"name": "r²SCAN, with Löwdin's projections of the states", "program": "our DFT code", "known_error": "In our tests on 61 crystals, our DFT code and VASP agreed within 0.05 eV on a centre and 1 point on a share nine times in ten, but another choice of orbitals often changes a share by 10 to 60% of itself, and typically moves a centre by 0.1 eV, or by 0.3 for an early metal's d and 0.7 for a metal's p."}, "notes": ["Our DFT code projects the states on free atoms' orbitals, made orthogonal by Löwdin's method, and our own script averages over energy, so counts and shares are approximate.", "A shell's centre is the mean energy of the middle 80% of its filled states, over all its element's atoms, and its marks are the means around their 10% and 90% points. Its count includes its share of the bonds, so a formally empty shell has one too.", "What a shell has below the lowest energy that is counted, as in the 2s bands of N, O and F, is left out, so its count can be short.", "Energies are from the valence-band top, and states are counted down to −12 eV. A shell may have gaps between its marks, so its centre is a mean and needn't be a level. Weight in a distant band can pull a mark far out, and the centre too.", "In reality the 5f states of U are much changed by spin–orbit coupling and by correlation, which are left out, so their figures are only a rough guide.", "The shares of the highest filled and the lowest empty state are means over any states that are degenerate with them. Those within 0.3 eV can differ, since a flatter band nearby can outweigh that state.", "The rest of the states lies in shells that aren't named, such as most elements' outer s, or in no orbital, as between the atoms. Most metals' empty p shells aren't projected on, so their neighbours' counts and shares take in part of that weight.", "The empty d shell of Ra is projected on for the shares, and not for the counts.", "The d shells of Ra and U are wide enough to take in part of the neighbours' states, so their weight in the filled states can be too high.", "The remaining notes are on the crystal's structure and ground state.", "Nearly all the compounds of Ra from which the hull is built are copies of like elements' compounds, so a missing competing phase is likelier than usual.", "Where empty 5f levels set the gap, that in r²SCAN can be far narrower than a hybrid functional's, and we haven't tested it against measurement.", "With spin–orbit coupling a gap in r²SCAN is usually too narrow, so it needn't be nearer the real one than the gap without."], "structure": {"cell": {"a": 5.742, "b": 16.644, "c": 7.647}, "sites": [["Ra", "4c", 0, 0.2877, 0.25], ["U", "4c", 0, 0.6201, 0.25], ["Si", "8f", 0, 0.0945, 0.5403], ["O", "4a", 0, 0, 0], ["O", "4c", 0, 0.5117, 0.25], ["O", "4c", 0, 0.7303, 0.25], ["O", "4c", 0, 0.8931, 0.25], ["O", "16h", 0.229, 0.1382, 0.0385]], "relaxed_in": "r²SCAN", "starting_structure": "a guess, made by putting other elements into another crystal's structure, with its cell estimated from like compounds, by learned potentials and a fit to DFT's volumes"}, "values": {"filled_shells": {"U 6d": {"electrons_per_atom": 1.7, "centre_eV": -3.09, "lower_mark_eV": -5.0, "upper_mark_eV": -1.5}, "U 5f": {"electrons_per_atom": 2.6, "centre_eV": -1.48, "lower_mark_eV": -3.3, "upper_mark_eV": -0.1}, "Si 3p": {"electrons_per_atom": 0.9, "centre_eV": -4.34, "lower_mark_eV": -7.3, "upper_mark_eV": -1.8}, "O 2p": {"electrons_per_atom": 4.9, "centre_eV": -2.29, "lower_mark_eV": -5.6, "upper_mark_eV": -0.6}}, "shares_within_0.3_eV_of_the_valence_band_top_percent": {"O 2p": 73, "U 5f": 20, "Ra 6d": 1, "the rest": 7}, "shares_within_0.3_eV_of_the_conduction_band_bottom_percent": {"U 5f": 99}, "shares_of_the_highest_filled_state_percent": {"O 2p": 66, "U 5f": 25, "the rest": 8}, "shares_of_the_lowest_empty_state_percent": {"U 5f": 99}}, "ground_state": {"method": "r²SCAN", "program": "our DFT code", "energy_above_hull_meV_per_atom": 0, "magnetic_order": "none"}, "run_times": {"this_property": ["Our DFT code, r²SCAN single point with density of states, 2 runs (24 atoms, 100 k-points, 800-point k-mesh for the density of states): 72 to 83 s each on 16 vCPUs (Intel Xeon).", "Of these, the runs added for the analysis of the shells (methods run: r²SCAN) used 22 vCPU-minutes.", "Of these, the runs added for the analysis of the band edges (methods run: r²SCAN) used 19 vCPU-minutes.", "A calculation may also rest on runs that weren't added for it."]}}